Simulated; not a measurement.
{"material": "P-42₁c Pd₄Se(100) on Immm CsO(011)", "family": "metals on semiconductors and insulators", "design": {"substrate": "CsO", "film": "Pd4Se", "fit": 1}, "method": "One abrupt interface between two stoichiometric slabs in vacuum, at 0 K, with the film strained to the substrate. Indices are on the axes of each space group's standard setting. Each crystal was relaxed beforehand in r²SCAN+rVV10 in VASP. The learned potential PET-MAD ranked its faces and endings, and with D3 chose the arrangement, and but for magnetic metals and some other magnets set the film's thinning and inner displacements and each slab's far face, which DFT holds as they are. r²SCAN+rVV10 in our DFT code (PAW, 480 eV, dipole correction) relaxed up to 6 Å on each side of the interface, and the same atoms of each slab alone, for up to three pairs of endings. The values are those of the pair with the highest work of separation less the cost of its two cuts, which is the potential's less what the bare slabs gain in DFT. Band edges are those of the unstrained bulk crystals in HSE06, plus any spin–orbit shift from r²SCAN in VASP, lined up by the atoms' potentials in each slab's middle, and followed to the interface along any field there.", "check_against_measurements": {"summary": "The barriers were compared with published measurements on 249 pairs, whatever face was measured and with a pair's two barriers related by its measured gap, and were 0.45 eV off for electrons and 0.53 for holes (root mean square), with the largest misses on wide gaps. Their differences between two substrates under one metal beat predicting none, though for electrons only narrowly without the gaps of over 5 eV, but those between two metals on one substrate didn't: they were 0.44 eV off against 0.38, though 70% of those measured at 0.2 eV or more had the right sign. The works were compared with those of 62 pairs, mostly from liquid drops on ceramics or glass and then raised by 28% (the median by which the solid metals' calculated surface energies exceed their liquids' measured surface tensions), and were 0.76 J/m² too high on average, most of all on nitrides, SiC and diamond, and their differences were worse than predicting none (1.04 against 0.54 J/m²). The dipole is unchecked. Where two metals' barriers were calculated to differ by 0.65 eV or more, the measured difference was typically a third of that, so a ranking of metals is the calculation's, and may not hold in real contacts. The 25 electron barriers that were calculated at 0.6 eV or less, with 1.5 eV or more for holes, were 0.5 eV too low on average. About a fifth of the library was added after this comparison: most of its magnets, ordered alloys and semimetals, every crystal of over 24 atoms, and those with Pr, Nd or a noble gas. Eleven electron barriers with those metals, seven of them Cr's, were then 0.77 eV off, or 0.43 without Cr on BN, which was 2.2 eV too low. Three more were stopped unfinished.", "properties": {"electron barrier": {"bar": "missed, with an error in a change of substrate of 0.63 eV, against a bar of 0.40 and 1.31 for predicting no change", "least_change_taken_as_resolved": "0.65 eV"}, "hole barrier": {"bar": "missed, with an error in a change of substrate of 0.80 eV, against a bar of 0.40 and 1.71 for predicting no change", "least_change_taken_as_resolved": "0.8 eV"}}, "failed": {"a barrier's change between two metals on one substrate": "an error of 0.44 eV, against a bar of 0.40 and 0.38 for predicting no change", "work of separation": "an error in a change of 1.04 J/m², against a bar of 0.45 and 0.54 for predicting no change"}}, "known_limit": "Against measurements of liquid metals on crystals with a gap, this method's works of separation did worse than predicting no change. They are those of ideal, clean faces, and can be many times the measured ones, above all on diamond, SiC and nitrides. Our DFT code often warns that a k-mesh, which is shifted off Γ, lacks the crystal's symmetry. For 107 bulk crystals with that warning, the HSE06 gaps were within 0.1 eV of VASP's. Its effect on the slabs is untested.", "warnings": ["Nothing tests how far the two crystals would react in time, or whether this interface could be grown. Other faces, endings or oxygen contents can give very different values."], "caution": "Some of these results are doubtful; see the notes after them.", "substrate": {"formula": "CsO", "space_group": "Immm", "lattice_lengths_A": [4.281, 6.384, 7.485], "face": "(011)", "cells_in_the_ending": 1, "outer_planes_before_relaxing": "Cs, O at 0.6 Å, O at 1.8 Å, Cs at 2.4 Å", "on_the_relaxed_bare_face": "each element's outermost atom lies at a depth of 0.0 Å for Cs and 0.7 Å for O", "hse06_gap_eV": 3.23, "r2scan_rvv10_gap_without_spin_orbit_coupling_eV": 2.08, "spin_orbit_coupling_included": true, "bare_ionisation_energy_eV": 2.47, "bare_electron_affinity_eV": -0.76}, "film": {"formula": "Pd4Se", "space_group": "P-42_1c", "lattice_lengths_A": [5.255, 5.255, 5.677], "face": "(100)", "cells_in_the_ending": 1, "outer_planes_before_relaxing": "Pd, Pd₂ at 0.6 Å, Pd at 1.3 Å, Se at 2.0 Å", "on_the_relaxed_bare_face": "each element's outermost atom lies at a depth of 0.0 Å for Pd and 0.9 Å for Se", "note": "The lattice lengths are the unstrained crystal's, and the bare levels the strained film's.", "bare_work_function_eV": 4.99}, "fit": "2 cells of Pd₄Se(100) on 3 of CsO(011), with [010] along [11-1], in 63.2 Å² and 98 atoms; the film is strained by +4.2% and +1.6% in the plane and −3.2% along its normal", "values": {"electron_barrier_eV": 2.45, "hole_barrier_eV": 0.78, "work_of_separation_J_per_m2": 0.73, "shortest_distance_across_A": 2.17, "interface_dipole_eV": 3.3}, "standard_errors": {"electron_barrier_eV": 0.2, "hole_barrier_eV": 0.2, "interface_dipole_eV": 0.2}, "definitions": {"electron_barrier_eV": "The substrate's conduction edge less the Fermi level.", "hole_barrier_eV": "The Fermi level less the substrate's valence edge.", "work_of_separation_J_per_m2": "The energy to part the interface into two relaxed slabs, with the film still strained.", "shortest_distance_across_A": "The shortest distance between an atom of the substrate and one of the film.", "interface_dipole_eV": "How far joining raises the film's levels against the substrate's, from where a common vacuum level puts them.", "standard_errors": "Rough allowances for tied endings, a field in a slab, charge in r²SCAN's bands or a semimetal's gap on the k-mesh. They aren't statistical, and leave out the method's own error."}, "search": ["the learned potential PET-MAD, with D3's dispersion, relaxed 32 placings of 2 pairs of endings, and has a work of separation of 0.80 J/m² for this one", "CsO ends, before relaxing and in one cell of its face, in Cs, O at 0.6 Å, O at 1.8 Å, Cs at 2.4 Å", "Pd₄Se ends, before relaxing and in one cell of its face, in Pd, Pd₂ at 0.6 Å, Pd at 1.3 Å, Se at 2.0 Å"], "other_endings": ["in the same DFT with Pd₄Se ending in Se, Pd at 0.7 Å, Pd₂ at 1.3 Å, Pd at 2.0 Å, which ranks 0.15 J/m² behind: electron barrier 2.50 eV, hole barrier 0.73 eV, dipole +3.42 eV and work of separation 0.55 J/m², with a bare work function of 5.15 eV for Pd₄Se and Se–Cs nearest across (its joined cell's furthest atom, of Cs, moved 0.36 Å; less sure, for charge in r²SCAN's own bands and a slab that may have changed form)"], "bonding": "shortest distance across 2.17 Å (Pd–O, the film's atom first); contacts within 1.17 times their covalent radii and 0.7 Å of both atoms' shortest: Pd–O 1.6 per nm² at 2.17 Å, Pd–Cs 11.1 per nm² at 3.31–3.92 Å, Se–Cs 3.2 per nm² at 3.58–3.80 Å", "structure": {"cell_A": [[2.14, 4.919, 0.0], [-10.702, 4.919, 0.0], [0.0, 0.0, 44.8]], "symbols": "Cs O O Cs Cs O O Cs Cs O O Cs Cs O O Cs Cs O O Cs Cs O O Cs Cs O O Cs Cs O O Cs Cs O O Cs Cs O O Cs Cs O O Cs Cs O O Cs Se Pd Pd Pd Pd Se Pd Pd Pd Pd Se Pd Pd Pd Pd Se Pd Pd Pd Pd Se Pd Pd Pd Pd Se Pd Pd Pd Pd Se Pd Pd Pd Pd Se Pd Pd Pd Pd Se Pd Pd Pd Pd Se Pd Pd Pd Pd", "substrate_atoms": 48, "positions_from_the_learned_potential_A": [[-6.44, 6.5, 6.68], [-8.58, 4.65, 7.4], [-4.3, 5.66, 8.52], [-6.43, 3.76, 9.16], [-4.28, 5.82, 11.62], [-6.42, 3.91, 12.26], [-6.42, 4.89, 13.4], [-6.42, 7.9, 14.04], [-6.42, 5.04, 16.48], [-6.42, 8.05, 17.12], [-8.56, 4.11, 18.26], [-4.28, 7.12, 18.9], [-8.56, 4.28, 21.3], [-4.25, 7.28, 21.82], [-6.44, 3.38, 22.9], [-6.42, 6.46, 23.9], [-0.02, 1.58, 6.68], [-0.02, 4.65, 7.4], [-8.58, 5.66, 8.52], [-8.57, 8.68, 9.16], [-8.56, 5.82, 11.62], [-8.56, 8.83, 12.26], [-8.56, 9.81, 13.4], [0.0, 2.98, 14.04], [-0.0, 0.12, 16.48], [0.0, 3.13, 17.12], [-0.0, 4.11, 18.26], [-8.56, 7.12, 18.9], [-0.09, 4.31, 21.71], [-8.59, 7.29, 21.81], [-8.52, 8.23, 22.95], [0.28, 1.26, 23.94], [-2.16, 6.5, 6.68], [-4.3, 4.65, 7.4], [-0.02, 5.66, 8.52], [-2.15, 3.76, 9.16], [-0.0, 5.82, 11.62], [-2.14, 3.91, 12.26], [-2.14, 4.89, 13.4], [-4.28, 2.98, 14.04], [-2.14, 5.04, 16.48], [-4.28, 3.13, 17.12], [-4.28, 4.11, 18.26], [-2.14, 2.21, 18.9], [-4.19, 4.24, 21.51], [-2.12, 2.32, 22.61], [-2.13, 3.38, 23.63], [-2.39, 6.46, 24.04], [-3.07, 5.9, 38.12], [-0.75, 6.06, 37.34], [-5.3, 3.09, 36.92], [-5.09, 5.97, 36.74], [-2.75, 4.14, 36.48], [-6.82, 4.63, 35.63], [-1.81, 6.56, 34.93], [-4.68, 7.39, 34.37], [-4.69, 4.42, 34.27], [-1.88, 3.72, 33.77], [-3.15, 5.88, 33.05], [-2.87, 1.41, 32.41], [-5.33, 3.14, 31.87], [-5.27, 6.05, 31.72], [-2.64, 4.34, 31.15], [-6.91, 4.57, 30.54], [-1.79, 6.72, 29.77], [-4.44, 7.39, 29.42], [-4.59, 4.65, 29.29], [-1.89, 3.42, 28.49], [-3.38, 4.8, 27.09], [-1.09, 5.86, 27.24], [-5.02, 2.93, 27.19], [-5.27, 6.3, 27.02], [-2.04, 3.16, 25.8], [-8.42, 8.36, 38.12], [-6.1, 8.52, 37.34], [0.05, 0.63, 36.92], [0.27, 3.51, 36.74], [-8.1, 6.6, 36.48], [-1.47, 2.17, 35.63], [-7.16, 9.02, 34.93], [0.67, 4.93, 34.37], [0.66, 1.96, 34.27], [-7.23, 6.18, 33.77], [-8.5, 8.34, 33.05], [-8.22, 3.87, 32.41], [0.02, 0.68, 31.87], [0.09, 3.59, 31.72], [-8.19, 6.76, 31.32], [-1.52, 2.13, 30.52], [-7.26, 9.18, 29.62], [0.59, 4.93, 29.4], [0.73, 2.17, 29.32], [-6.96, 6.42, 29.06], [-7.72, 9.0, 27.18], [-7.41, 4.16, 27.4], [-0.53, 1.24, 27.13], [0.46, 3.71, 26.9], [-8.45, 6.64, 26.93]], "relaxed_positions_A": [[-6.44, 6.5, 6.68], [-8.58, 4.65, 7.4], [-4.3, 5.66, 8.52], [-6.43, 3.76, 9.16], [-4.28, 5.82, 11.62], [-6.42, 3.91, 12.26], [-6.42, 4.89, 13.4], [-6.42, 7.9, 14.04], [-6.42, 5.04, 16.48], [-6.42, 8.05, 17.12], [-8.56, 4.11, 18.26], [-4.28, 7.12, 18.9], [-8.54, 4.26, 21.27], [-4.24, 7.28, 21.86], [-6.42, 3.4, 22.9], [-6.4, 6.42, 23.87], [-0.02, 1.58, 6.68], [-0.02, 4.65, 7.4], [-8.58, 5.66, 8.52], [-8.57, 8.68, 9.16], [-8.56, 5.82, 11.62], [-8.56, 8.83, 12.26], [-8.56, 9.81, 13.4], [0.0, 2.98, 14.04], [0.0, 0.12, 16.48], [0.0, 3.13, 17.12], [0.0, 4.11, 18.26], [-8.56, 7.12, 18.9], [-0.08, 4.29, 21.66], [-8.56, 7.27, 21.86], [-8.51, 8.24, 22.94], [0.31, 1.22, 23.92], [-2.16, 6.5, 6.68], [-4.3, 4.65, 7.4], [-0.02, 5.66, 8.52], [-2.15, 3.76, 9.16], [0.0, 5.82, 11.62], [-2.14, 3.91, 12.26], [-2.14, 4.89, 13.4], [-4.28, 2.98, 14.04], [-2.14, 5.04, 16.48], [-4.28, 3.13, 17.12], [-4.28, 4.11, 18.26], [-2.14, 2.21, 18.9], [-4.18, 4.24, 21.46], [-2.11, 2.29, 22.6], [-2.11, 3.37, 23.59], [-2.39, 6.44, 24.03], [-3.08, 5.92, 38.11], [-0.76, 6.07, 37.33], [-5.31, 3.11, 36.9], [-5.09, 5.98, 36.72], [-2.76, 4.15, 36.46], [-6.82, 4.65, 35.62], [-1.82, 6.58, 34.91], [-4.69, 7.41, 34.35], [-4.7, 4.44, 34.26], [-1.89, 3.73, 33.76], [-3.15, 5.89, 33.04], [-2.87, 1.42, 32.4], [-5.34, 3.16, 31.85], [-5.27, 6.07, 31.7], [-2.66, 4.34, 31.15], [-6.93, 4.61, 30.51], [-1.83, 6.69, 29.77], [-4.42, 7.4, 29.45], [-4.53, 4.67, 29.25], [-1.91, 3.4, 28.46], [-3.38, 4.75, 27.02], [-1.13, 5.86, 27.26], [-5.04, 2.95, 27.19], [-5.25, 6.28, 27.0], [-2.01, 3.13, 25.74], [-8.43, 8.38, 38.11], [-6.11, 8.53, 37.33], [0.04, 0.65, 36.9], [0.26, 3.52, 36.72], [-8.11, 6.61, 36.46], [-1.47, 2.19, 35.62], [-7.17, 9.04, 34.91], [0.66, 4.95, 34.35], [0.65, 1.98, 34.26], [-7.24, 6.19, 33.76], [-8.5, 8.35, 33.04], [-8.22, 3.88, 32.4], [0.01, 0.7, 31.85], [0.08, 3.61, 31.7], [-8.2, 6.77, 31.31], [-1.53, 2.16, 30.52], [-7.38, 9.19, 29.58], [0.54, 4.95, 29.4], [0.74, 2.19, 29.29], [-6.94, 6.49, 29.04], [-7.72, 9.01, 27.08], [-7.47, 4.16, 27.5], [-0.54, 1.24, 27.12], [0.45, 3.73, 26.93], [-8.42, 6.67, 26.91]], "largest_force_eV_per_A": 0.037}, "notes_on_the_results": {"warnings": ["The Fermi level has reached r²SCAN's own valence band, whose carriers hold it back, so the barriers are less sure. The edges are read just behind the relaxed atoms.", "The joined cell has rearranged, moving an atom of Se in Pd₄Se by 1.5 Å, and another search could end elsewhere.", "Alone, the slab of Pd₄Se has rearranged, moving an atom of Pd by 1.5 Å, much as in the joined cell. Its bare levels are that slab's, and the work is measured against it."]}, "run_times": ["structure search with the learned potential PET-MAD and D3 (98 atoms): 226 s on 16 vCPUs (Intel Xeon).", "r²SCAN+rVV10 potentials and edges of a bulk crystal in our DFT code (4 atoms): 12 s on 16 vCPUs (AMD EPYC).", "HSE06 band edges of a bulk crystal in our DFT code (4 atoms): 8 s on 16 vCPUs (AMD EPYC).", "r²SCAN+rVV10 relaxation of a slab in our DFT code, 5 runs (48 to 98 atoms): 98 to 487 s each on 16 vCPUs (Intel Xeon).", "r²SCAN+rVV10 single point of a slab in our DFT code, 5 runs (48 to 98 atoms): 69 to 841 s each on 16 vCPUs (Intel Xeon)."]}